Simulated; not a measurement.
{"formula": "Lu2Ti4O11", "space_group": "C2/c", "property": "effective masses", "method": {"name": "r²SCAN without spin–orbit coupling or phonons, as the bare bands' conductivity masses, averaged over each edge's carriers at 300 K", "program": "The DFT code and BoltzTraP2 26.3.1"}, "notes": ["A carrier's mass is the harmonic mean over directions.", "The distance to the next band is the least at one k-point, among the states within 0.1 eV of the edge.", "r²SCAN puts lutetium's filled 4f level too high, so it may form the valence top here or mix into it, where a real crystal's doesn't.", "Coordinates of k are in the reciprocal axes of the conventional cell.", "The remaining notes are on the crystal's structure and ground state.", "In a wide-gap oxide of Ti, V, Nb, Ta, Mo or W, the gap in r²SCAN is typically 0 to 15% below the measured edge of absorption, by our tests."], "caution": "Some of these results are doubtful; see the notes after them.", "values": {"electron_mass_mₑ": 5.2, "electron_masses_by_direction_mₑ": {"at 2° from c": 2.3, "along b": 12, "at 2° from the normal to the bc plane": 21}, "electron_density_of_states_mass_mₑ": 6.7, "effective_density_of_conduction_states_at_300_K_per_cm3": 4.3e+20, "conduction_bottom_at": "zone-boundary point k = (1, 0, 0)", "distance_to_the_next_conduction_band_eV": 0.01, "hole_mass_mₑ": 6.5, "hole_masses_by_direction_mₑ": {"at 30° from the normal to the ab plane": 3.3, "at 30° from a": 13, "along b": 13}, "hole_density_of_states_mass_mₑ": 14, "effective_density_of_valence_states_at_300_K_per_cm3": 1.3e+21, "valence_top_at": "near k = (0.58, 0.25, −0.65)", "distance_to_the_next_valence_band_eV": 0.0}, "structure": {"cell": {"a": 13.235, "b": 4.991, "c": 12.79, "beta": 111.08}, "sites": [["Lu", "8f", 0.1883, -0.0021, 0.1156], ["Ti", "8f", 0.0319, 0.4815, 0.4031], ["Ti", "8f", 0.1118, 0.0161, 0.8236], ["O", "4e", 0, 0.6819, 0.25], ["O", "8f", 0.0427, 0.1607, 0.1681], ["O", "8f", 0.0763, 0.3504, 0.5551], ["O", "8f", 0.1275, 0.2024, 0.9545], ["O", "8f", 0.1641, 0.3103, 0.39], ["O", "8f", 0.2202, 0.1539, 0.7885]], "relaxed_in": "r²SCAN", "starting_structure": "a guess, made by putting other elements into another crystal's structure, and relaxing or resizing it with learned potentials"}, "ground_state": {"method": "r²SCAN", "program": "dft", "energy_above_hull_meV_per_atom": 5, "magnetic_order": "none"}, "notes_on_the_results": {"on_the_method": {"known_error": "We have no test on bands as narrow as its electrons' and holes', whose masses depend strongly on the functional, and whose real carriers often hop as small polarons."}}, "run_times": {"this_property": ["r²SCAN single point with band energies, 5 runs (34 atoms, 30 k-points): from 17 s (bands at 53 k-points) to 64 s (bands at 320 k-points) on 16 vCPUs (AMD EPYC), summing to 3.9 min.", "r²SCAN single point with band energies (34 atoms, 30 k-points, bands at 1 k-point): 18 s on 4 vCPUs (AMD EPYC).", "BoltzTraP2, band interpolation and Boltzmann transport (34 atoms, 19 bands, 580 irreducible k-points): 9 s on 4 vCPUs (Intel Xeon).", "Together these used 63 vCPU-minutes."]}}